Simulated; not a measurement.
{"material": "P-62m TaN(10-11) on P-42₁m BaSe₃(001)", "family": "metals on semiconductors and insulators", "design": {"substrate": "BaSe3", "film": "TaN", "fit": 1}, "method": "One abrupt interface between two stoichiometric slabs in vacuum, at 0 K, with the film strained to the substrate. Indices are on the axes of each space group's standard setting. Each crystal was relaxed beforehand in r²SCAN+rVV10 in VASP. The learned potential PET-MAD ranked its faces and endings, and with D3 chose the arrangement, and but for magnetic metals and some other magnets set the film's thinning and inner displacements and each slab's far face, which DFT holds as they are. r²SCAN+rVV10 in our DFT code (PAW, 480 eV, dipole correction) relaxed up to 6 Å on each side of the interface, and the same atoms of each slab alone, for up to three pairs of endings. The values are those of the pair with the highest work of separation less the cost of its two cuts, which is the potential's less what the bare slabs gain in DFT. Band edges are those of the unstrained bulk crystals in HSE06, plus any spin–orbit shift from r²SCAN in VASP, lined up by the atoms' potentials in each slab's middle, and followed to the interface along any field there.", "check_against_measurements": {"summary": "The barriers were compared with published measurements on 249 pairs, whatever face was measured and with a pair's two barriers related by its measured gap, and were 0.45 eV off for electrons and 0.53 for holes (root mean square), with the largest misses on wide gaps. Their differences between two substrates under one metal beat predicting none, though for electrons only narrowly without the gaps of over 5 eV, but those between two metals on one substrate didn't: they were 0.44 eV off against 0.38, though 70% of those measured at 0.2 eV or more had the right sign. The works were compared with those of 62 pairs, mostly from liquid drops on ceramics or glass and then raised by 28% (the median by which the solid metals' calculated surface energies exceed their liquids' measured surface tensions), and were 0.76 J/m² too high on average, most of all on nitrides, SiC and diamond, and their differences were worse than predicting none (1.04 against 0.54 J/m²). The dipole is unchecked. Where two metals' barriers were calculated to differ by 0.65 eV or more, the measured difference was typically a third of that, so a ranking of metals is the calculation's, and may not hold in real contacts. The 25 electron barriers that were calculated at 0.6 eV or less, with 1.5 eV or more for holes, were 0.5 eV too low on average. About a fifth of the library was added after this comparison: most of its magnets, ordered alloys and semimetals, every crystal of over 24 atoms, and those with Pr, Nd or a noble gas. Eleven electron barriers with those metals, seven of them Cr's, were then 0.77 eV off, or 0.43 without Cr on BN, which was 2.2 eV too low. Three more were stopped unfinished.", "properties": {"electron barrier": {"bar": "missed, with an error in a change of substrate of 0.63 eV, against a bar of 0.40 and 1.31 for predicting no change", "least_change_taken_as_resolved": "0.65 eV"}, "hole barrier": {"bar": "missed, with an error in a change of substrate of 0.80 eV, against a bar of 0.40 and 1.71 for predicting no change", "least_change_taken_as_resolved": "0.8 eV"}}, "failed": {"a barrier's change between two metals on one substrate": "an error of 0.44 eV, against a bar of 0.40 and 0.38 for predicting no change", "work of separation": "an error in a change of 1.04 J/m², against a bar of 0.45 and 0.54 for predicting no change"}}, "known_limit": "Against measurements of liquid metals on crystals with a gap, this method's works of separation did worse than predicting no change. They are those of ideal, clean faces, and can be many times the measured ones, above all on diamond, SiC and nitrides.", "warnings": ["Nothing tests how far the two crystals would react in time, or whether this interface could be grown. Other faces, endings or oxygen contents can give very different values."], "caution": "Some of these results are doubtful; see the notes after them.", "substrate": {"formula": "BaSe3", "space_group": "P-42_1m", "lattice_lengths_A": [7.308, 7.308, 4.229], "face": "(001)", "cells_in_the_ending": 1, "outer_planes_before_relaxing": "Se₂, Se at 1.3 Å, Ba₂ at 2.1 Å, Se at 2.8 Å (the cut goes through a plane of Se₄, and leaves it partly filled, with Se₂)", "on_the_relaxed_bare_face": "each element's outermost atom lies at a depth of 0.0 Å for Se and 1.9 Å for Ba", "hse06_gap_eV": 1.86, "r2scan_rvv10_gap_without_spin_orbit_coupling_eV": 1.33, "spin_orbit_coupling_included": true, "bare_ionisation_energy_eV": 6.43, "bare_electron_affinity_eV": 4.57}, "film": {"formula": "TaN", "space_group": "P-62m", "lattice_lengths_A": [5.193, 5.193, 2.905], "face": "(10-11)", "cells_in_the_ending": 1, "outer_planes_before_relaxing": "N, Ta at 0.6 Å, TaN at 1.0 Å, Ta at 1.4 Å", "on_the_relaxed_bare_face": "each element's outermost atom lies at a depth of 0.0 Å for N and 0.6 Å for Ta", "note": "The lattice lengths are the unstrained crystal's, and the bare levels the strained film's.", "bare_work_function_eV": 4.13}, "fit": "4 cells of TaN(10-11) on 2 of BaSe₃(001), with [10-1-2] along [110], in 106.8 Å² and 216 atoms; the film is strained by −0.5% and −3.5% in the plane and +1.4% along its normal", "values": {"electron_barrier_eV": 0.75, "hole_barrier_eV": 1.11, "work_of_separation_J_per_m2": 2.48, "shortest_distance_across_A": 2.4, "interface_dipole_eV": -1.19}, "standard_errors": {}, "definitions": {"electron_barrier_eV": "The substrate's conduction edge less the Fermi level.", "hole_barrier_eV": "The Fermi level less the substrate's valence edge.", "work_of_separation_J_per_m2": "The energy to part the interface into two relaxed slabs, with the film still strained.", "shortest_distance_across_A": "The shortest distance between an atom of the substrate and one of the film.", "interface_dipole_eV": "How far joining raises the film's levels against the substrate's, from where a common vacuum level puts them."}, "search": ["the learned potential PET-MAD, with D3's dispersion, relaxed 32 placings, and has a work of separation of 2.41 J/m² for this one", "BaSe₃ ends, before relaxing and in one cell of its face, in Se₂, Se at 1.3 Å, Ba₂ at 2.1 Å, Se at 2.8 Å (the cut goes through a plane of Se₄, and leaves it partly filled, with Se₂)", "TaN ends, before relaxing and in one cell of its face, in N, Ta at 0.6 Å, TaN at 1.0 Å, Ta at 1.4 Å"], "other_endings": [], "bonding": "shortest distance across 2.40 Å (Ta–Se, the film's atom first); contacts within 1.17 times their covalent radii and 0.7 Å of both atoms' shortest: Ta–Se 14.0 per nm² at 2.40–3.01 Å, N–Ba 3.7 per nm² at 2.77–3.04 Å", "structure": {"cell_A": [[7.308, 7.308, 0.0], [-7.308, 7.308, 0.0], [0.0, 0.0, 51.2]], "symbols": "Se Se Se Ba Ba Se Se Se Se Se Se Ba Ba Se Se Se Se Se Se Ba Ba Se Se Se Se Se Se Ba Ba Se Se Se Se Se Se Ba Ba Se Se Se Se Se Se Ba Ba Se Se Se Se Se Se Ba Ba Se Se Se Se Se Se Ba Ba Se Se Se Se Se Se Ba Ba Se Se Se Se Se Se Ba Ba Se Se Se Se Se Se Ba Ba Se Se Se Se Se Se Ba Ba Se Se Se N Ta Ta N Ta N N Ta Ta N Ta N N Ta Ta N Ta N N Ta Ta N Ta N N Ta Ta N Ta N N Ta Ta N Ta N N Ta Ta N Ta N N Ta Ta N Ta N N Ta Ta N Ta N N Ta Ta N Ta N N Ta Ta N Ta N N Ta Ta N Ta N N Ta Ta N Ta N N Ta Ta N Ta N N Ta Ta N Ta N N Ta Ta N Ta N N Ta Ta N Ta N N Ta Ta N Ta N N Ta Ta N Ta N N Ta Ta N Ta N", "substrate_atoms": 96, "positions_from_the_learned_potential_A": [[1.35, 5.03, 6.65], [-1.37, 9.6, 6.64], [-0.01, 3.66, 8.03], [-0.0, 0.02, 8.56], [3.65, 3.67, 8.56], [-3.65, 7.32, 9.41], [-5.09, 8.74, 10.65], [5.09, 5.88, 10.64], [1.41, 5.07, 10.81], [-1.42, 9.54, 10.81], [0.0, 3.65, 12.12], [0.0, 0.0, 12.84], [3.65, 3.65, 12.84], [-3.65, 7.31, 13.56], [-5.05, 8.7, 14.9], [5.05, 5.91, 14.9], [1.4, 5.05, 15.01], [-1.4, 9.56, 15.01], [0.0, 3.65, 16.34], [0.0, 0.0, 17.07], [3.65, 3.65, 17.07], [-3.65, 7.31, 17.79], [-5.05, 8.7, 19.13], [5.05, 5.91, 19.13], [1.4, 5.05, 19.24], [-1.4, 9.56, 19.24], [0.0, 3.65, 20.57], [0.0, 0.0, 21.3], [3.65, 3.65, 21.3], [-3.65, 7.31, 22.02], [-5.05, 8.7, 23.35], [5.05, 5.91, 23.35], [1.4, 5.05, 23.47], [-1.4, 9.56, 23.47], [0.0, 3.65, 24.8], [0.0, 0.0, 25.53], [3.65, 3.65, 25.53], [-3.51, 7.1, 26.21], [-4.69, 8.65, 27.56], [4.97, 6.35, 27.64], [1.4, 5.08, 27.67], [-2.12, 10.06, 28.18], [0.32, 3.42, 29.03], [-6.11, 7.29, 30.15], [3.4, 4.93, 30.15], [-3.01, 6.34, 31.24], [-3.56, 9.34, 31.67], [5.65, 6.87, 31.85], [1.35, 12.34, 6.65], [-1.37, 2.3, 6.64], [-0.01, 10.97, 8.03], [-0.0, 7.33, 8.56], [-3.66, 3.67, 8.56], [3.66, 7.32, 9.41], [2.22, 8.74, 10.65], [-2.22, 5.88, 10.64], [1.41, 12.38, 10.81], [-1.42, 2.24, 10.81], [-0.0, 10.96, 12.12], [0.0, 7.31, 12.84], [-3.65, 3.65, 12.84], [3.65, 7.31, 13.56], [2.26, 8.7, 14.9], [-2.26, 5.91, 14.9], [1.4, 12.36, 15.01], [-1.4, 2.26, 15.01], [-0.0, 10.96, 16.34], [0.0, 7.31, 17.07], [-3.65, 3.65, 17.07], [3.65, 7.31, 17.79], [2.26, 8.7, 19.13], [-2.26, 5.91, 19.13], [1.4, 12.36, 19.24], [-1.4, 2.26, 19.24], [-0.0, 10.96, 20.57], [0.0, 7.31, 21.3], [-3.65, 3.65, 21.3], [3.65, 7.31, 22.02], [2.26, 8.7, 23.35], [-2.26, 5.91, 23.35], [1.4, 12.36, 23.47], [-1.4, 2.26, 23.47], [-0.0, 10.96, 24.8], [0.0, 7.31, 25.53], [-3.65, 3.65, 25.53], [3.41, 7.46, 26.22], [2.12, 8.94, 27.55], [-2.05, 5.79, 27.57], [1.41, 12.37, 27.82], [-1.01, 1.48, 28.16], [-0.26, 11.29, 29.17], [-0.42, 7.91, 29.87], [-2.97, 3.31, 29.93], [2.57, 8.05, 31.21], [1.77, 10.99, 31.74], [0.18, 5.06, 31.87], [-2.91, 6.34, 44.56], [-1.1, 6.83, 43.95], [2.25, 6.46, 43.66], [3.57, 4.97, 43.76], [-0.13, 4.12, 43.29], [0.48, 6.14, 42.68], [-1.93, 7.39, 42.15], [0.04, 7.92, 41.59], [-2.22, 5.64, 41.21], [-0.78, 4.24, 41.2], [1.0, 5.24, 40.79], [1.53, 7.21, 40.22], [2.79, 4.82, 39.69], [-0.71, 3.52, 39.13], [-1.14, 6.74, 38.72], [0.28, 5.32, 38.72], [2.08, 6.32, 38.32], [-2.88, 6.47, 37.76], [3.87, 5.89, 37.24], [0.35, 4.6, 36.67], [-0.08, 7.81, 36.26], [1.34, 6.41, 36.27], [-2.32, 5.56, 35.86], [-1.77, 7.53, 35.24], [-0.53, 5.11, 34.76], [1.48, 5.67, 34.2], [4.67, 5.21, 33.8], [-3.02, 5.56, 33.91], [-1.31, 6.58, 33.34], [2.98, 4.91, 32.92], [-1.08, 11.82, 44.56], [0.72, 12.31, 43.95], [-3.24, 4.63, 43.66], [-1.91, 3.14, 43.76], [1.69, 9.6, 43.29], [2.31, 11.62, 42.68], [-0.1, 12.88, 42.15], [-5.44, 6.1, 41.59], [-0.4, 11.12, 41.21], [1.05, 9.72, 41.2], [2.83, 10.72, 40.79], [-3.95, 5.38, 40.22], [-2.69, 2.99, 39.69], [1.11, 9.0, 39.13], [0.69, 12.22, 38.72], [2.1, 10.8, 38.72], [-3.4, 4.49, 38.31], [-1.04, 11.94, 37.74], [-1.61, 4.05, 37.23], [2.18, 10.08, 36.64], [-5.54, 5.98, 36.26], [-4.13, 4.55, 36.23], [-0.51, 11.04, 35.81], [0.03, 13.05, 35.34], [1.28, 10.54, 34.69], [3.29, 11.09, 34.12], [-0.9, 3.37, 33.7], [-1.19, 11.16, 33.7], [0.6, 12.21, 33.48], [-2.58, 2.97, 32.77], [0.74, 2.69, 44.56], [2.55, 3.17, 43.95], [-1.41, 10.11, 43.66], [-0.08, 8.62, 43.76], [-3.79, 7.77, 43.29], [-3.17, 9.79, 42.68], [1.73, 3.74, 42.15], [3.69, 4.27, 41.59], [1.43, 1.98, 41.21], [-4.43, 7.89, 41.2], [-2.65, 8.9, 40.79], [-2.12, 10.86, 40.22], [-0.86, 8.48, 39.69], [-4.37, 7.17, 39.13], [2.52, 3.09, 38.72], [-3.38, 8.97, 38.72], [-1.57, 9.97, 38.3], [0.79, 2.81, 37.75], [0.21, 9.54, 37.2], [-3.29, 8.25, 36.62], [3.61, 4.16, 36.26], [-2.29, 10.02, 36.21], [1.32, 1.92, 35.83], [1.86, 3.9, 35.35], [-4.18, 8.75, 34.68], [-2.14, 9.31, 34.07], [1.06, 8.88, 33.43], [0.6, 2.07, 33.7], [2.42, 3.05, 33.47], [-0.72, 8.44, 32.73], [2.57, 8.17, 44.56], [4.38, 8.65, 43.95], [0.42, 0.98, 43.66], [-5.56, 6.79, 43.76], [5.35, 5.95, 43.29], [5.97, 7.97, 42.68], [3.55, 9.22, 42.15], [-1.79, 2.44, 41.59], [3.26, 7.46, 41.21], [4.7, 6.06, 41.2], [6.49, 7.07, 40.79], [-0.29, 1.73, 40.22], [-6.34, 6.65, 39.69], [4.77, 5.35, 39.13], [4.34, 8.57, 38.72], [5.76, 7.15, 38.72], [0.26, 0.84, 38.31], [2.6, 8.3, 37.77], [-5.26, 7.72, 37.2], [5.84, 6.43, 36.66], [-1.89, 2.33, 36.24], [-0.47, 0.93, 36.25], [3.16, 7.41, 35.89], [3.69, 9.36, 35.28], [4.96, 6.99, 34.76], [6.98, 7.54, 34.16], [-4.35, 7.02, 33.58], [2.38, 7.49, 33.96], [4.15, 8.4, 33.33], [-6.14, 6.74, 32.86]], "relaxed_positions_A": [[1.35, 5.03, 6.65], [-1.37, 9.6, 6.64], [-0.01, 3.66, 8.03], [-0.0, 0.02, 8.56], [3.65, 3.67, 8.56], [-3.65, 7.32, 9.41], [-5.09, 8.74, 10.65], [5.09, 5.88, 10.64], [1.41, 5.07, 10.81], [-1.42, 9.54, 10.81], [0.0, 3.65, 12.12], [0.0, 0.0, 12.84], [3.65, 3.65, 12.84], [-3.65, 7.31, 13.56], [-5.05, 8.7, 14.9], [5.05, 5.91, 14.9], [1.4, 5.05, 15.01], [-1.4, 9.56, 15.01], [0.0, 3.65, 16.34], [0.0, 0.0, 17.07], [3.65, 3.65, 17.07], [-3.65, 7.31, 17.79], [-5.05, 8.7, 19.13], [5.05, 5.91, 19.13], [1.4, 5.05, 19.24], [-1.4, 9.56, 19.24], [0.0, 3.65, 20.57], [0.0, 0.0, 21.3], [3.65, 3.65, 21.3], [-3.65, 7.31, 22.02], [-5.05, 8.7, 23.35], [5.05, 5.91, 23.35], [1.4, 5.05, 23.47], [-1.4, 9.56, 23.47], [0.0, 3.65, 24.8], [0.0, 0.0, 25.53], [3.65, 3.65, 25.53], [-3.51, 7.11, 26.15], [-4.7, 8.63, 27.52], [4.95, 6.29, 27.56], [1.36, 5.04, 27.69], [-2.07, 10.02, 28.15], [0.26, 3.41, 29.05], [-6.05, 7.24, 30.18], [3.41, 4.95, 30.15], [-2.99, 6.32, 31.22], [-3.62, 9.32, 31.64], [5.66, 6.81, 31.85], [1.35, 12.34, 6.65], [-1.37, 2.3, 6.64], [-0.01, 10.97, 8.03], [-0.0, 7.33, 8.56], [-3.66, 3.67, 8.56], [3.66, 7.32, 9.41], [2.22, 8.74, 10.65], [-2.22, 5.88, 10.64], [1.41, 12.38, 10.81], [-1.42, 2.24, 10.81], [0.0, 10.96, 12.12], [0.0, 7.31, 12.84], [-3.65, 3.65, 12.84], [3.65, 7.31, 13.56], [2.26, 8.7, 14.9], [-2.26, 5.91, 14.9], [1.4, 12.36, 15.01], [-1.4, 2.26, 15.01], [0.0, 10.96, 16.34], [0.0, 7.31, 17.07], [-3.65, 3.65, 17.07], [3.65, 7.31, 17.79], [2.26, 8.7, 19.13], [-2.26, 5.91, 19.13], [1.4, 12.36, 19.24], [-1.4, 2.26, 19.24], [0.0, 10.96, 20.57], [0.0, 7.31, 21.3], [-3.65, 3.65, 21.3], [3.65, 7.31, 22.02], [2.26, 8.7, 23.35], [-2.26, 5.91, 23.35], [1.4, 12.36, 23.47], [-1.4, 2.26, 23.47], [0.0, 10.96, 24.8], [0.0, 7.31, 25.53], [-3.65, 3.65, 25.53], [3.43, 7.45, 26.15], [2.14, 8.9, 27.51], [-2.07, 5.81, 27.52], [1.43, 12.35, 27.8], [-1.01, 1.48, 28.16], [-0.23, 11.25, 29.15], [-0.4, 7.9, 29.92], [-3.04, 3.35, 29.87], [2.6, 8.05, 31.18], [1.77, 11.01, 31.75], [0.2, 5.05, 31.89], [-2.89, 6.36, 44.58], [-1.09, 6.84, 43.97], [2.26, 6.47, 43.68], [3.59, 4.98, 43.77], [-0.12, 4.13, 43.3], [0.5, 6.15, 42.7], [-1.91, 7.41, 42.17], [0.05, 7.94, 41.61], [-2.21, 5.65, 41.22], [-0.76, 4.25, 41.22], [1.02, 5.26, 40.81], [1.55, 7.22, 40.23], [2.81, 4.84, 39.71], [-0.7, 3.53, 39.14], [-1.12, 6.76, 38.74], [0.29, 5.33, 38.74], [2.1, 6.33, 38.33], [-2.87, 6.48, 37.76], [3.89, 5.91, 37.26], [0.37, 4.62, 36.68], [-0.06, 7.83, 36.25], [1.38, 6.42, 36.29], [-2.31, 5.57, 35.87], [-1.78, 7.55, 35.27], [-0.53, 5.14, 34.78], [1.5, 5.69, 34.21], [4.66, 5.22, 33.86], [-3.02, 5.59, 33.95], [-1.32, 6.6, 33.34], [2.97, 4.91, 32.96], [-1.07, 11.84, 44.58], [0.74, 12.32, 43.97], [-3.22, 4.64, 43.68], [-1.89, 3.15, 43.77], [1.71, 9.61, 43.3], [2.33, 11.63, 42.7], [-0.09, 12.89, 42.17], [-5.43, 6.11, 41.61], [-0.38, 11.13, 41.22], [1.06, 9.73, 41.22], [2.85, 10.74, 40.81], [-3.93, 5.4, 40.23], [-2.67, 3.01, 39.71], [1.13, 9.01, 39.14], [0.7, 12.24, 38.74], [2.12, 10.81, 38.74], [-3.39, 4.5, 38.32], [-1.03, 11.96, 37.75], [-1.6, 4.08, 37.25], [2.19, 10.1, 36.65], [-5.52, 6.01, 36.26], [-4.1, 4.57, 36.27], [-0.49, 11.06, 35.83], [0.04, 13.06, 35.33], [1.3, 10.6, 34.73], [3.31, 11.11, 34.14], [-0.9, 3.38, 33.8], [-1.2, 11.17, 33.78], [0.58, 12.22, 33.46], [-2.59, 2.97, 32.85], [0.76, 2.7, 44.58], [2.57, 3.19, 43.97], [-1.39, 10.13, 43.68], [-0.07, 8.64, 43.77], [-3.77, 7.79, 43.3], [-3.15, 9.81, 42.7], [1.74, 3.76, 42.17], [3.71, 4.29, 41.61], [1.45, 2.0, 41.22], [-4.42, 7.9, 41.22], [-2.63, 8.91, 40.81], [-2.11, 10.88, 40.23], [-0.85, 8.49, 39.71], [-4.35, 7.19, 39.14], [2.53, 3.1, 38.74], [-3.36, 8.99, 38.74], [-1.56, 9.98, 38.32], [0.79, 2.83, 37.76], [0.23, 9.56, 37.23], [-3.28, 8.27, 36.64], [3.61, 4.17, 36.28], [-2.27, 10.05, 36.25], [1.34, 1.94, 35.85], [1.86, 3.92, 35.34], [-4.16, 8.79, 34.72], [-2.12, 9.31, 34.11], [1.05, 8.87, 33.63], [0.61, 2.07, 33.79], [2.42, 3.04, 33.45], [-0.74, 8.46, 32.8], [2.59, 8.18, 44.58], [4.39, 8.67, 43.97], [0.43, 0.99, 43.68], [-5.55, 6.81, 43.77], [5.36, 5.96, 43.3], [5.98, 7.98, 42.7], [3.57, 9.24, 42.17], [-1.77, 2.46, 41.61], [3.27, 7.48, 41.22], [4.72, 6.08, 41.22], [6.5, 7.08, 40.81], [-0.28, 1.74, 40.23], [-6.33, 6.66, 39.71], [4.78, 5.36, 39.14], [4.36, 8.59, 38.74], [5.77, 7.16, 38.74], [0.27, 0.85, 38.32], [2.61, 8.31, 37.78], [-5.24, 7.74, 37.24], [5.86, 6.45, 36.67], [-1.89, 2.35, 36.27], [-0.44, 0.94, 36.27], [3.18, 7.42, 35.89], [3.68, 9.38, 35.29], [4.97, 7.0, 34.77], [7.01, 7.55, 34.19], [-4.37, 7.04, 33.67], [2.43, 7.47, 33.98], [4.14, 8.4, 33.32], [-6.15, 6.76, 32.9]], "largest_force_eV_per_A": 0.033}, "notes_on_the_results": {"warnings": ["BaSe₃'s bare levels, and so the dipole, are those of its partly filled plane, and may be far from a real surface's. So may the line-up, where the crystals hardly bond.", "The joined cell has rearranged, moving an atom of Se in BaSe₃ by 2.6 Å, and another search could end elsewhere.", "The crystals have begun to react or mix, and the values include that. These atoms have lost at least half of their shortest bonds to their own crystal, and are bonded to the other: 5 Se of BaSe₃ (from Se to Ta)."]}, "run_times": ["structure search with the learned potential PET-MAD and D3 (216 atoms): 297 s on 16 vCPUs (Intel Xeon).", "r²SCAN+rVV10 potentials and edges of a bulk crystal in our DFT code (8 atoms): 6 s on 16 vCPUs (AMD EPYC).", "HSE06 band edges of a bulk crystal in our DFT code (8 atoms): 23 s on 16 vCPUs (AMD EPYC).", "r²SCAN+rVV10 relaxation of a slab in our DFT code, 3 runs (96 to 216 atoms): 144 to 2,359 s each on 16 vCPUs (AMD EPYC, Intel Xeon).", "r²SCAN+rVV10 single point of a slab in our DFT code (216 atoms): 500 s on 60 vCPUs (AMD EPYC).", "r²SCAN+rVV10 single point of a slab in our DFT code, 2 runs (96 to 120 atoms): 114 to 205 s each on 16 vCPUs (AMD EPYC)."]}